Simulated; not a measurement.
{"material": "Fm-3m TaN(100) on R-3m Bi₂Te₃(0001)", "family": "metals on semiconductors and insulators", "design": {"substrate": "Bi2Te3", "film": "TaN Fm-3m", "fit": 1}, "method": "One abrupt interface between two stoichiometric slabs in vacuum, at 0 K, with the film strained to the substrate. Indices are on the axes of each space group's standard setting. Each crystal was relaxed beforehand in r²SCAN+rVV10 in VASP. The learned potential PET-MAD ranked its faces and endings, and with D3 chose the arrangement, and but for magnetic metals and some other magnets set the film's thinning and inner displacements and each slab's far face, which DFT holds as they are. r²SCAN+rVV10 in our DFT code (PAW, 480 eV, dipole correction) relaxed up to 6 Å on each side of the interface, and the same atoms of each slab alone, for up to three pairs of endings. The values are those of the pair with the highest work of separation less the cost of its two cuts, which is the potential's less what the bare slabs gain in DFT. Band edges are those of the unstrained bulk crystals in HSE06, plus any spin–orbit shift, lined up by the atoms' potentials in each slab's middle, and followed to the interface along any field there. The spin–orbit shifts of Bi₂Te₃ are HSE06's own, on that build. They're how far the whole zone's edges move, against the mean potential, when the coupling is turned on.", "check_against_measurements": {"summary": "The barriers were compared with published measurements on 249 pairs, whatever face was measured and with a pair's two barriers related by its measured gap, and were 0.45 eV off for electrons and 0.53 for holes (root mean square), with the largest misses on wide gaps. Their differences between two substrates under one metal beat predicting none, though for electrons only narrowly without the gaps of over 5 eV, but those between two metals on one substrate didn't: they were 0.44 eV off against 0.38, though 70% of those measured at 0.2 eV or more had the right sign. The works were compared with those of 62 pairs, mostly from liquid drops on ceramics or glass and then raised by 28% (the median by which the solid metals' calculated surface energies exceed their liquids' measured surface tensions), and were 0.76 J/m² too high on average, most of all on nitrides, SiC and diamond, and their differences were worse than predicting none (1.04 against 0.54 J/m²). The dipole is unchecked. Where two metals' barriers were calculated to differ by 0.65 eV or more, the measured difference was typically a third of that, so a ranking of metals is the calculation's, and may not hold in real contacts. The 25 electron barriers that were calculated at 0.6 eV or less, with 1.5 eV or more for holes, were 0.5 eV too low on average. About a fifth of the library was added after this comparison: most of its magnets, ordered alloys and semimetals, every crystal of over 24 atoms, and those with Pr, Nd or a noble gas. Eleven electron barriers with those metals, seven of them Cr's, were then 0.77 eV off, or 0.43 without Cr on BN, which was 2.2 eV too low. Three more were stopped unfinished.", "properties": {"electron barrier": {"bar": "missed, with an error in a change of substrate of 0.63 eV, against a bar of 0.40 and 1.31 for predicting no change", "least_change_taken_as_resolved": "0.65 eV"}, "hole barrier": {"bar": "missed, with an error in a change of substrate of 0.80 eV, against a bar of 0.40 and 1.71 for predicting no change", "least_change_taken_as_resolved": "0.8 eV"}}, "failed": {"a barrier's change between two metals on one substrate": "an error of 0.44 eV, against a bar of 0.40 and 0.38 for predicting no change", "work of separation": "an error in a change of 1.04 J/m², against a bar of 0.45 and 0.54 for predicting no change"}}, "known_limit": "Against measurements of liquid metals on crystals with a gap, this method's works of separation did worse than predicting no change. They are those of ideal, clean faces, and can be many times the measured ones, above all on diamond, SiC and nitrides. Our DFT code often warns that a k-mesh, which is shifted off Γ, lacks the crystal's symmetry. For 107 bulk crystals with that warning, the HSE06 gaps were within 0.1 eV of VASP's. Its effect on the slabs is untested.", "warnings": ["Nothing tests how far the two crystals would react in time, or whether this interface could be grown. Other faces, endings or oxygen contents can give very different values."], "caution": "Some of these results are doubtful; see the notes after them.", "substrate": {"formula": "Bi2Te3", "space_group": "R-3m", "lattice_lengths_A": [4.393, 4.393, 31.582], "face": "(0001)", "cells_in_the_ending": 1, "outer_planes_before_relaxing": "Te, Bi at 1.7 Å", "on_the_relaxed_bare_face": "each element's outermost atom lies at a depth of 0.0 Å for Te and 1.7 Å for Bi", "hse06_gap_eV": 0.08, "r2scan_rvv10_gap_without_spin_orbit_coupling_eV": 0.72, "spin_orbit_coupling_included": true, "bare_ionisation_energy_eV": 5.3, "bare_electron_affinity_eV": 5.21}, "film": {"formula": "TaN", "space_group": "Fm-3m", "lattice_lengths_A": [4.389, 4.389, 4.389], "face": "(100)", "cells_in_the_ending": 1, "outer_planes_before_relaxing": "TaN, TaN at 2.2 Å", "on_the_relaxed_bare_face": "each element's outermost atom lies at a depth of 0.0 Å for N and 0.5 Å for Ta", "note": "The lattice lengths are the unstrained crystal's, and the bare levels the strained film's.", "bare_work_function_eV": 3.11}, "fit": "5 cells of TaN(100) on 3 of Bi₂Te₃(0001), with [001] along [1-210], in 50.1 Å² and 105 atoms; the film is strained by +4.0% and +0.1% in the plane and −0.6% along its normal", "values": {"electron_barrier_eV": null, "hole_barrier_eV": null, "work_of_separation_J_per_m2": 0.8, "shortest_distance_across_A": 2.99, "interface_dipole_eV": null}, "standard_errors": {"electron_barrier_eV": null, "hole_barrier_eV": null, "interface_dipole_eV": null}, "definitions": {"electron_barrier_eV": "The substrate's conduction edge less the Fermi level.", "hole_barrier_eV": "The Fermi level less the substrate's valence edge.", "work_of_separation_J_per_m2": "The energy to part the interface into two relaxed slabs, with the film still strained.", "shortest_distance_across_A": "The shortest distance between an atom of the substrate and one of the film.", "interface_dipole_eV": "How far joining raises the film's levels against the substrate's, from where a common vacuum level puts them.", "standard_errors": "Rough allowances for tied endings, a field in a slab, charge in r²SCAN's bands or a semimetal's gap on the k-mesh. They aren't statistical, and leave out the method's own error."}, "search": ["the learned potential PET-MAD, with D3's dispersion, relaxed 32 placings, and has a work of separation of 0.97 J/m² for this one", "Bi₂Te₃ ends, before relaxing and in one cell of its face, in Te, Bi at 1.7 Å", "TaN ends, before relaxing and in one cell of its face, in TaN, TaN at 2.2 Å"], "other_endings": [], "bonding": "shortest distance across 2.99 Å (Ta–Te, the film's atom first); contacts within 1.17 times their covalent radii and 0.7 Å of both atoms' shortest: Ta–Te 8.0 per nm² at 2.99–3.27 Å", "structure": {"cell_A": [[4.393, 0.0, 0.0], [-2.197, 11.414, 0.0], [0.0, 0.0, 56.0]], "symbols": "Te Bi Te Bi Te Te Bi Te Bi Te Te Bi Te Bi Te Te Bi Te Bi Te Te Bi Te Bi Te Te Bi Te Bi Te Te Bi Te Bi Te Te Bi Te Bi Te Te Bi Te Bi Te Ta N Ta N Ta N Ta N Ta N Ta N Ta N Ta N Ta N Ta N Ta N Ta N Ta N Ta N Ta N Ta N Ta N Ta N Ta N Ta N Ta N Ta N Ta N Ta N Ta N Ta N Ta N Ta N Ta N Ta N", "substrate_atoms": 45, "positions_from_the_learned_potential_A": [[0.01, 0.0, 6.76], [2.2, 1.27, 8.46], [0.0, 2.54, 10.53], [0.0, 0.0, 12.56], [2.2, 1.27, 14.28], [0.0, 2.54, 17.3], [2.2, 3.8, 19.01], [2.2, 1.27, 21.05], [0.0, 2.54, 23.09], [2.2, 3.8, 24.81], [2.2, 1.27, 27.82], [-0.0, 2.54, 29.54], [-2.07, 11.38, 31.67], [2.36, 1.3, 33.56], [0.24, 2.45, 35.4], [2.2, 3.81, 6.76], [0.01, 5.08, 8.46], [2.2, 6.34, 10.53], [2.2, 3.8, 12.56], [-0.0, 5.07, 14.28], [2.2, 6.34, 17.3], [-0.0, 7.61, 19.01], [-0.0, 5.07, 21.05], [2.2, 6.34, 23.09], [-0.0, 7.61, 24.81], [0.0, 5.07, 27.82], [2.2, 6.34, 29.54], [2.0, 3.87, 31.64], [-0.14, 5.06, 33.63], [1.76, 6.37, 35.45], [0.01, 7.61, 6.76], [2.2, 8.88, 8.46], [0.0, 10.15, 10.53], [0.0, 7.61, 12.56], [2.2, 8.88, 14.28], [0.0, 10.15, 17.3], [2.2, 11.41, 19.01], [2.2, 8.88, 21.05], [0.0, 10.15, 23.09], [2.2, 11.41, 24.81], [2.2, 8.88, 27.82], [-0.0, 10.15, 29.54], [0.05, 7.6, 31.72], [2.17, 8.88, 33.67], [0.16, 10.33, 35.39], [-1.49, 10.68, 48.92], [0.71, 10.7, 49.24], [0.72, 10.92, 46.99], [-1.47, 10.94, 46.81], [-1.5, 10.7, 44.65], [0.69, 10.67, 44.76], [0.86, 10.84, 42.57], [-1.33, 11.04, 42.51], [-1.56, 10.75, 40.34], [0.64, 10.96, 40.37], [0.7, 10.75, 38.25], [-1.53, 10.95, 38.17], [0.71, 3.83, 48.92], [2.91, 3.85, 49.24], [2.92, 4.08, 46.99], [0.72, 4.09, 46.81], [0.7, 3.85, 44.65], [2.89, 3.82, 44.76], [3.06, 3.88, 42.56], [0.88, 4.24, 42.53], [0.72, 3.88, 40.38], [2.92, 4.22, 40.4], [2.98, 3.93, 38.33], [0.79, 4.17, 38.2], [2.91, 1.55, 48.92], [0.71, 1.57, 49.24], [0.72, 1.79, 46.99], [2.92, 1.8, 46.81], [2.89, 1.57, 44.65], [0.69, 1.54, 44.76], [0.81, 1.91, 42.55], [3.02, 1.62, 42.5], [2.86, 1.89, 40.34], [0.66, 1.57, 40.36], [0.69, 1.96, 38.24], [2.86, 1.67, 38.17], [0.71, 8.4, 48.92], [-1.49, 8.42, 49.24], [-1.47, 8.64, 46.99], [0.72, 8.65, 46.81], [0.7, 8.42, 44.65], [-1.5, 8.39, 44.76], [-1.62, 8.73, 42.58], [0.53, 8.67, 42.52], [0.88, 8.52, 40.36], [-1.28, 8.58, 40.42], [-1.49, 8.68, 38.33], [0.72, 8.58, 38.12], [2.91, 6.12, 48.92], [0.71, 6.13, 49.24], [0.72, 6.36, 46.99], [2.92, 6.37, 46.81], [2.89, 6.14, 44.65], [0.69, 6.1, 44.76], [0.87, 6.47, 42.58], [3.07, 6.23, 42.55], [2.89, 6.43, 40.39], [0.68, 6.22, 40.41], [0.91, 6.43, 38.29], [3.09, 6.33, 38.26]], "relaxed_positions_A": [[0.01, 0.0, 6.76], [2.2, 1.27, 8.46], [0.0, 2.54, 10.53], [0.0, 0.0, 12.56], [2.2, 1.27, 14.28], [0.0, 2.54, 17.3], [2.2, 3.8, 19.01], [2.2, 1.27, 21.05], [0.0, 2.54, 23.09], [2.2, 3.8, 24.81], [2.2, 1.27, 27.82], [0.0, 2.54, 29.54], [-2.17, 11.43, 31.68], [2.35, 1.27, 33.62], [-0.06, 2.65, 35.47], [2.2, 3.81, 6.76], [0.01, 5.08, 8.46], [2.2, 6.34, 10.53], [2.2, 3.8, 12.56], [0.0, 5.07, 14.28], [2.2, 6.34, 17.3], [0.0, 7.61, 19.01], [0.0, 5.07, 21.05], [2.2, 6.34, 23.09], [0.0, 7.61, 24.81], [0.0, 5.07, 27.82], [2.2, 6.34, 29.54], [2.11, 3.81, 31.64], [-0.03, 5.05, 33.57], [2.04, 6.33, 35.33], [0.01, 7.61, 6.76], [2.2, 8.88, 8.46], [0.0, 10.15, 10.53], [0.0, 7.61, 12.56], [2.2, 8.88, 14.28], [0.0, 10.15, 17.3], [2.2, 11.41, 19.01], [2.2, 8.88, 21.05], [0.0, 10.15, 23.09], [2.2, 11.41, 24.81], [2.2, 8.88, 27.82], [0.0, 10.15, 29.54], [0.08, 7.62, 31.63], [2.19, 8.86, 33.58], [0.22, 10.2, 35.36], [-0.93, 10.19, 48.91], [1.26, 10.21, 49.24], [1.28, 10.44, 46.99], [-0.92, 10.45, 46.81], [-0.95, 10.21, 44.65], [1.25, 10.18, 44.76], [1.23, 10.61, 42.64], [-0.97, 10.57, 42.45], [-1.02, 10.28, 40.27], [1.19, 10.55, 40.39], [1.12, 10.38, 38.25], [-1.11, 10.58, 38.14], [1.26, 3.34, 48.91], [3.46, 3.36, 49.24], [3.47, 3.59, 46.99], [1.28, 3.6, 46.81], [1.25, 3.37, 44.65], [3.44, 3.33, 44.76], [3.43, 3.82, 42.62], [1.23, 3.66, 42.47], [1.34, 3.44, 40.29], [3.52, 3.81, 40.41], [3.5, 3.46, 38.25], [1.33, 3.77, 38.16], [3.46, 1.06, 48.91], [1.26, 1.08, 49.24], [1.28, 1.3, 46.99], [3.47, 1.31, 46.81], [3.45, 1.08, 44.65], [1.25, 1.05, 44.76], [1.28, 1.39, 42.59], [3.49, 1.47, 42.49], [3.34, 1.52, 40.3], [1.15, 1.14, 40.36], [1.14, 1.48, 38.28], [3.3, 1.2, 38.14], [1.26, 7.91, 48.91], [-0.93, 7.93, 49.24], [-0.92, 8.15, 46.99], [1.28, 8.16, 46.81], [1.25, 7.93, 44.65], [-0.95, 7.9, 44.76], [-0.96, 8.35, 42.64], [1.25, 8.24, 42.47], [1.37, 8.13, 40.27], [-0.79, 8.12, 40.47], [-1.04, 8.31, 38.32], [1.15, 8.26, 38.0], [3.46, 5.63, 48.91], [1.26, 5.64, 49.24], [1.28, 5.87, 46.99], [3.47, 5.88, 46.81], [3.45, 5.65, 44.65], [1.25, 5.61, 44.76], [1.33, 5.93, 42.62], [3.53, 6.08, 42.49], [3.44, 5.98, 40.28], [1.26, 5.82, 40.38], [1.34, 6.14, 38.23], [3.54, 5.93, 38.17]], "largest_force_eV_per_A": 0.07}, "notes_on_the_results": {"warnings": ["Spin–orbit coupling may close or invert Bi₂Te₃'s gap, so its edges may be out by a few tenths of an eV.", "The Fermi level has reached r²SCAN's own conduction band, whose carriers hold it back, so the barriers are less sure. The edges are read just behind the relaxed atoms.", "The comparison with measurements had no search of the whole zone, and took every spin–orbit shift from r²SCAN, so it doesn't test how the edges of Bi₂Te₃ are found here."], "why_null": "Values of electron_barrier_eV, hole_barrier_eV and interface_dipole_eV that aren't known to be sound are left out."}, "run_times": ["structure search with the learned potential PET-MAD and D3 (105 atoms): 140 s on 16 vCPUs (Intel Xeon).", "r²SCAN+rVV10 potentials and edges of a bulk crystal in our DFT code (5 atoms): 7 s on 16 vCPUs (AMD EPYC).", "HSE06 band edges of a bulk crystal in our DFT code (5 atoms): 10 s on 16 vCPUs (AMD EPYC).", "r²SCAN+rVV10 relaxation of a slab in our DFT code, 4 runs (45 to 105 atoms): 24 to 1,377 s each on 16 vCPUs (AMD EPYC).", "r²SCAN+rVV10 single point of a slab in our DFT code (105 atoms): 470 s on 60 vCPUs (Intel Xeon).", "r²SCAN+rVV10 single point of a slab in our DFT code, 2 runs (45 to 60 atoms): 47 to 84 s each on 16 vCPUs (AMD EPYC).", "HSE06 band edges of Bi₂Te₃, at listed points and over the zone, in our DFT code (5 atoms): 14 s on 16 vCPUs (AMD EPYC).", "HSE06 band edges of Bi₂Te₃ over the zone, without and with spin–orbit coupling, each started from r²SCAN, in our DFT code (5 atoms): 174 s on 16 vCPUs (Intel Xeon)."]}